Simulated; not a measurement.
{"series": "Single impacts of Ne at 50 eV on monoclinic HfO₂(-111), along the normal, aimed at a point 0.1 Å from the highest atom of the first element in the host's formula", "what_changes": "the surface's ending or coverage, and with it the atoms at the aim", "about": "These values are gathered from the members' own records, and the series may have further members that aren't given here. A pair of members is compared in the methods that have both. The methods disagree on it if two put it in opposite orders, each by more than any stated margin, and it's otherwise too close to tell if one is within that margin. Signs are counted likewise. A percentage is null where the mean size is within the margin. Agreement between methods doesn't show that they're right.", "quantities": [{"quantity": "the share of its energy that the projectile takes away, in %", "methods_and_checks": ["Each value is from one trajectory of a neutral atom into a slab at rest, by Born–Oppenheimer dynamics in VASP in the functional that is named. It hasn't been checked against measurements. The periodic cells are small, which can change what leaves and the damage. Such cells were tested against much larger ones with Ar, on a learned potential. Where either cell lost an atom off its top, both lost as many in about 70%. The counts of broken bonds differed by 28% of their mean. Bonds are judged by distance."], "members": [{"member": "bare monoclinic HfO₂(-111)", "note": "In r²SCAN: The Ne is reflected, and keeps 32.31 eV (64.6% of its energy). Nothing else leaves within 527 fs. No bond is left broken or new. Its own record lists a doubt.", "r²SCAN": 64.6}, {"member": "fluorinated monoclinic HfO₂(-111), with 18.3 F per nm²", "note": "In r²SCAN: The Ne is reflected, and keeps 10.15 eV (20.3% of its energy). Knocked off the top: F. Once relaxed, atoms of the slab that have moved by over 1 Å: 2 F (the deepest began 0.7 Å beneath the host's top), of which 1 took a like atom's place. The furthest move is 2.56 Å. Bonds between its remaining atoms that are broken: 3 Hf–O and 2 Hf–F. New ones: 4 Hf–F and 2 Hf–O (2.13 to 2.72 Å).", "r²SCAN": 20.3}]}, {"quantity": "the projectile's greatest depth beneath the top layer of Hf atoms, in Å", "methods_and_checks": ["Each value is from one trajectory of a neutral atom into a slab at rest, by Born–Oppenheimer dynamics in VASP in the functional that is named. It hasn't been checked against measurements. That layer's height is the one above which the slab at rest has about one such atom per 30 Å²."], "members": [{"member": "bare monoclinic HfO₂(-111)", "note": "Its highest Hf, which is bonded to 6 O, lies 0.3 Å above that layer, and its highest atom of any kind 1.2 Å. Its own record lists a doubt.", "r²SCAN": -1.4}, {"member": "fluorinated monoclinic HfO₂(-111), with 18.3 F per nm²", "note": "Its highest Hf, which is bonded to 3 O and 5 F, lies 0.3 Å above that layer, and its highest atom of any kind 2.1 Å.", "r²SCAN": -1.65}]}, {"quantity": "the greatest kinetic energy of any of the slab's atoms, in eV", "methods_and_checks": ["Each value is from one trajectory of a neutral atom into a slab at rest, by Born–Oppenheimer dynamics in VASP in the functional that is named. It hasn't been checked against measurements."], "members": [{"member": "bare monoclinic HfO₂(-111)", "note": "Its own record lists a doubt.", "r²SCAN": 16.45}, {"member": "fluorinated monoclinic HfO₂(-111), with 18.3 F per nm²", "r²SCAN": 28.54}]}, {"quantity": "the potential energy at the step with the greatest force on the projectile, in eV", "methods_and_checks": ["Single points in VASP on structures from one r²SCAN trajectory for each member, counted from the slab at rest and the projectile far away. All the methods share those structures, and what an impact leaves is partly chance, so their agreement doesn't make a jump between members a trend. No such energy has been checked against a measurement."], "members": [{"member": "bare monoclinic HfO₂(-111)", "note": "Its own record lists a doubt.", "r²SCAN": 45.12, "r²SCAN+rVV10": 45.01, "PBEsol": 44.39, "RPBE": 45.98}, {"member": "fluorinated monoclinic HfO₂(-111), with 18.3 F per nm²", "r²SCAN": 19.84, "r²SCAN+rVV10": 19.75, "PBEsol": 18.89, "RPBE": 19.89, "HSE06": 19.74}], "agreement": {"margin": 0.2, "all methods": {"on_each_member's_sign": {"agree": 2, "disagree": 0}, "on_each_pair's_order": {"agree": 1, "disagree": 0}}, "r²SCAN+rVV10 against r²SCAN": {"on_each_member's_sign": {"agree": 2, "disagree": 0}, "on_each_pair's_order": {"agree": 1, "disagree": 0}, "mean_difference": -0.1, "mean_absolute_difference_as_percent_of_the_mean_size": 0.3, "mean_absolute_difference_in_changes_between_members_as_percent_of_their_mean_size": 0.1}, "PBEsol against r²SCAN": {"on_each_member's_sign": {"agree": 2, "disagree": 0}, "on_each_pair's_order": {"agree": 1, "disagree": 0}, "mean_difference": -0.84, "mean_absolute_difference_as_percent_of_the_mean_size": 2.6, "mean_absolute_difference_in_changes_between_members_as_percent_of_their_mean_size": 0.9}, "RPBE against r²SCAN": {"on_each_member's_sign": {"agree": 2, "disagree": 0}, "on_each_pair's_order": {"agree": 1, "disagree": 0}, "mean_difference": 0.455, "mean_absolute_difference_as_percent_of_the_mean_size": 1.4, "mean_absolute_difference_in_changes_between_members_as_percent_of_their_mean_size": 3.2}}}]}